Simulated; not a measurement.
{"material": "P6₃/m Ca₅P₃O₁₂F(0001) on P-3m1 SrMg₂N₂(0001)", "family": "junctions of semiconductors and insulators", "design": {"substrate": "SrMg2N2", "film": "Ca5P3O12F", "fit": 1}, "method": "One abrupt interface between two stoichiometric slabs in vacuum, at 0 K, with the film strained to the substrate. Indices are on the axes of each space group's standard setting. Each crystal was relaxed beforehand in r²SCAN+rVV10 in VASP. The learned potential PET-MAD ranked its faces and endings, and with D3 chose the arrangement, and but for magnetic metals and some other magnets set the film's thinning and inner displacements and each slab's far face, which DFT holds as they are. r²SCAN+rVV10 in our DFT code (PAW, 480 eV, dipole correction) relaxed up to 6 Å on each side of the interface, and the same atoms of each slab alone, for up to three pairs of endings. The values are those of the pair with the highest work of separation less the cost of its two cuts, which is the potential's less what the bare slabs gain in DFT. Band edges are those of the unstrained bulk crystals in HSE06, plus any spin–orbit shift from r²SCAN in VASP, lined up by the atoms' potentials in each slab's middle, and followed to the interface along any field there.", "check_against_measurements": {"summary": "The valence offsets were compared with published measurements on 103 pairs, whatever face was measured, and the conduction offsets on 40, many of them derived from measured gaps. They were 0.91 and 0.93 eV off (root mean square). Half of the valence offsets were within 0.38 eV, but 19 missed by over 1 eV, and the worst by 3.9 eV. Sorted afterwards, those with a face that is said to be made neutral by a partly filled plane, or with a warning of a field, did no better than predicting no change, and those with a gap of over 6 eV were about 1.2 eV off. The work and the dipole are unchecked. About a fifth of the library was added after this comparison: most of its magnets, ordered alloys and semimetals, every crystal of over 24 atoms, and those with Pr, Nd or a noble gas.", "properties": {"valence offset": {"bar": "missed, with a mean error in a change of 0.92 eV, against a bar of 0.35 and 1.76 for predicting no change", "least_change_taken_as_resolved": "0.95 eV"}, "conduction offset": {"bar": "missed, with a mean error in a change of 0.70 eV, against a bar of 0.35 and 1.42 for predicting no change", "least_change_taken_as_resolved": "0.95 eV"}}}, "warnings": ["Only those faces of Ca₅P₃O₁₂F that have small cells were tried, so it may have one of lower energy.", "Nothing tests how far the two crystals would react in time, or whether this interface could be grown. Other faces, endings or oxygen contents can give very different values."], "caution": "Some of these results are doubtful; see the notes after them.", "substrate": {"formula": "SrMg2N2", "space_group": "P-3m1", "lattice_lengths_A": [3.603, 3.603, 6.334], "face": "(0001)", "cells_in_the_ending": 1, "outer_planes_before_relaxing": "Mg, N at 0.6 Å, Sr at 2.3 Å", "on_the_relaxed_bare_face": "each element's outermost atom lies at a depth of 0.0 Å for Mg, 0.6 Å for N and 2.3 Å for Sr", "hse06_gap_eV": 2.95, "r2scan_rvv10_gap_without_spin_orbit_coupling_eV": 2.42, "spin_orbit_coupling_included": true, "bare_ionisation_energy_eV": 3.93, "bare_electron_affinity_eV": 0.99}, "film": {"formula": "Ca5P3O12F", "space_group": "P6_3/m", "lattice_lengths_A": [9.32, 9.32, 6.859], "face": "(0001)", "cells_in_the_ending": 1, "outer_planes_before_relaxing": "Ca, O₃ at 0.5 Å, Ca₃P₃O₆F at 1.7 Å, O₃ at 3.0 Å (the cut goes through a plane of Ca₂, and leaves it partly filled, with Ca)", "on_the_relaxed_bare_face": "each element's outermost atom lies at a depth of 0.0 Å for Ca, 0.1 Å for O, 1.3 Å for F and 1.4 Å for P", "note": "The lattice lengths are the unstrained crystal's, and the bare levels the strained film's.", "hse06_gap_eV": 7.54, "r2scan_rvv10_gap_without_spin_orbit_coupling_eV": 6.38, "spin_orbit_coupling_included": false, "bare_ionisation_energy_eV": 7.15, "bare_electron_affinity_eV": -0.4}, "fit": "1 cell of Ca₅P₃O₁₂F(0001) on 7 of SrMg₂N₂(0001), with [1-210] along [5-4-10], in 78.7 Å² and 231 atoms; the film is strained by +2.3% and +2.3% in the plane and −1.4% along its normal", "values": {"valence_offset_eV": -4.04, "conduction_offset_eV": 0.56, "work_of_separation_J_per_m2": 0.84, "shortest_distance_across_A": 2.04, "interface_dipole_eV": -0.83, "alignment": "straddling (type I), with the lower conduction edge in SrMg₂N₂ and the higher valence edge in SrMg₂N₂"}, "standard_errors": {}, "definitions": {"valence_offset_eV": "The film's valence edge less the substrate's.", "conduction_offset_eV": "The film's conduction edge less the substrate's.", "work_of_separation_J_per_m2": "The energy to part the interface into two relaxed slabs, with the film still strained.", "shortest_distance_across_A": "The shortest distance between an atom of the substrate and one of the film.", "interface_dipole_eV": "How far joining raises the film's levels against the substrate's, from where a common vacuum level puts them."}, "search": ["the learned potential PET-MAD, with D3's dispersion, relaxed 32 placings, and has a work of separation of 1.02 J/m² for this one", "SrMg₂N₂ ends, before relaxing and in one cell of its face, in Mg, N at 0.6 Å, Sr at 2.3 Å", "Ca₅P₃O₁₂F ends, before relaxing and in one cell of its face, in Ca, O₃ at 0.5 Å, Ca₃P₃O₆F at 1.7 Å, O₃ at 3.0 Å (the cut goes through a plane of Ca₂, and leaves it partly filled, with Ca)"], "other_endings": [], "bonding": "shortest distance across 2.04 Å (O–Mg, the film's atom first); contacts within 1.17 times their covalent radii and 0.7 Å of both atoms' shortest: O–Mg 3.8 per nm² at 2.04 Å, Ca–N 1.3 per nm² at 2.25 Å", "structure": {"cell_A": [[-1.801, 9.36, 0.0], [-7.205, -6.24, 0.0], [0.0, 0.0, 53.76]], "symbols": "Mg N Sr N Mg Mg N Sr N Mg Mg N Sr N Mg Mg N Sr N Mg Mg N Sr N Mg Mg N Sr N Mg Mg N Sr N Mg Mg N Sr N Mg Mg N Sr N Mg Mg N Sr N Mg Mg N Sr N Mg Mg N Sr N Mg Mg N Sr N Mg Mg N Sr N Mg Mg N Sr N Mg Mg N Sr N Mg Mg N Sr N Mg Mg N Sr N Mg Mg N Sr N Mg Mg N Sr N Mg Mg N Sr N Mg Ca O O O Ca Ca Ca P P P O O O O O O F O O O Ca Ca O O O Ca Ca Ca P P P O O O O O O F O O O Ca Ca O O O Ca Ca Ca P P P O O O O O O F O O O Ca Ca O O O Ca Ca Ca P P P O O O O O O F O O O Ca Ca O O O Ca Ca Ca P P P O O O O O O F O O O Ca Ca O O O Ca Ca Ca P P P O O O O O O F O O O Ca", "substrate_atoms": 105, "positions_from_the_learned_potential_A": [[-3.6, -2.08, 7.41], [-5.4, -1.04, 7.99], [-5.39, -3.11, 9.76], [-3.6, -2.08, 11.55], [-5.4, -1.04, 12.1], [-3.6, -2.08, 13.76], [-5.4, -1.04, 14.32], [-5.4, -3.12, 16.1], [-3.6, -2.08, 17.88], [-5.4, -1.04, 18.44], [-3.62, -2.09, 20.1], [-5.41, -1.04, 20.63], [-5.4, -3.15, 22.52], [-3.59, -2.07, 24.08], [-5.35, -1.0, 24.71], [-5.4, 1.04, 7.41], [-7.21, 2.08, 7.99], [-7.2, 0.01, 9.76], [-5.4, 1.04, 11.55], [-7.21, 2.08, 12.1], [-5.4, 1.04, 13.76], [-7.21, 2.08, 14.32], [-7.21, -0.0, 16.1], [-5.4, 1.04, 17.88], [-7.21, 2.08, 18.44], [-5.41, 1.06, 20.1], [-7.21, 2.09, 20.65], [-7.22, -0.02, 22.4], [-5.4, 1.02, 24.08], [-7.22, 1.83, 24.86], [-1.8, 1.04, 7.41], [-3.6, 2.08, 7.99], [-3.59, 0.01, 9.76], [-1.8, 1.04, 11.55], [-3.6, 2.08, 12.1], [-1.8, 1.04, 13.76], [-3.6, 2.08, 14.32], [-3.6, -0.0, 16.1], [-1.8, 1.04, 17.88], [-3.6, 2.08, 18.44], [-1.78, 1.04, 20.1], [-3.6, 2.08, 20.63], [-3.6, 0.0, 22.35], [-1.82, 1.04, 24.08], [-3.6, 2.01, 24.72], [-3.6, 4.16, 7.41], [-5.4, 5.2, 7.99], [-5.39, 3.13, 9.76], [-3.6, 4.16, 11.55], [-5.4, 5.2, 12.1], [-3.6, 4.16, 13.76], [-5.4, 5.2, 14.32], [-5.4, 3.12, 16.1], [-3.6, 4.16, 17.88], [-5.4, 5.2, 18.44], [-3.62, 4.15, 20.1], [-5.41, 5.19, 20.65], [-5.43, 3.13, 22.52], [-3.55, 4.12, 24.2], [-5.18, 5.31, 24.86], [-7.21, 4.16, 7.41], [-7.21, -4.16, 7.99], [-9.0, 3.13, 9.76], [-7.2, 4.16, 11.55], [-7.21, -4.16, 12.1], [-7.21, 4.16, 13.76], [-7.21, -4.16, 14.32], [0.0, 0.0, 16.1], [-7.21, 4.16, 17.88], [-7.21, -4.16, 18.44], [-7.21, 4.16, 20.11], [-7.2, -4.16, 20.65], [-8.98, 3.13, 22.52], [-7.2, 4.16, 24.46], [-7.41, -4.03, 24.86], [-7.21, -2.08, 7.41], [-1.8, 5.2, 7.99], [-1.79, 3.13, 9.76], [-7.2, -2.08, 11.55], [-1.8, 5.2, 12.1], [-7.21, -2.08, 13.76], [-1.8, 5.2, 14.32], [-1.8, 3.12, 16.1], [-7.21, -2.08, 17.88], [-1.8, 5.2, 18.44], [-7.19, -2.09, 20.1], [-1.8, 5.2, 20.62], [-1.81, 3.14, 22.4], [-7.19, -2.02, 24.2], [-1.8, 5.2, 24.86], [-1.8, 7.28, 7.41], [-1.8, -1.04, 7.99], [-3.59, 6.25, 9.76], [-1.8, 7.28, 11.55], [-1.8, -1.04, 12.1], [-1.8, 7.28, 13.76], [-1.8, -1.04, 14.32], [-3.6, 6.24, 16.1], [-1.8, 7.28, 17.88], [-1.8, -1.04, 18.44], [-1.8, 7.3, 20.1], [-1.8, -1.05, 20.63], [-3.58, 6.24, 22.4], [-1.86, 7.26, 24.2], [-1.86, -1.01, 24.71], [-3.61, -0.0, 46.35], [-3.38, 2.5, 46.22], [-3.37, 7.91, 46.22], [-5.88, -1.05, 46.22], [-1.33, 2.91, 44.9], [-7.28, 0.51, 44.9], [-4.03, 5.92, 44.9], [-5.54, -1.93, 44.99], [-0.98, -0.72, 44.99], [-4.31, 2.63, 44.99], [-8.49, 2.71, 45.09], [-5.32, 3.77, 45.08], [-6.02, -3.38, 45.09], [-4.98, 1.23, 44.83], [-3.99, -1.81, 44.82], [-1.85, 0.57, 44.83], [-1.81, 5.2, 45.08], [-3.05, 7.75, 43.75], [-6.2, -1.25, 43.76], [-3.39, 2.85, 43.75], [-7.21, 4.15, 43.58], [-3.61, -0.0, 43.17], [-0.59, 2.53, 42.81], [-4.71, 5.48, 42.81], [-7.32, 1.34, 42.82], [-2.23, 7.49, 41.59], [-3.58, 3.69, 41.59], [-6.82, -1.83, 41.59], [-5.38, 6.15, 41.6], [-0.85, 1.63, 41.6], [-6.4, 1.57, 41.6], [-2.3, 1.1, 41.57], [-5.22, 0.58, 41.58], [-3.32, -1.69, 41.58], [-5.9, 3.03, 41.64], [-5.09, -3.51, 41.65], [-7.04, -5.78, 41.65], [-1.8, 5.2, 41.58], [-7.3, 1.37, 40.37], [-0.57, 2.51, 40.37], [-4.75, 5.47, 40.37], [-3.61, -0.0, 39.92], [-7.21, 4.16, 39.9], [-3.51, 2.79, 39.45], [-3.04, 7.88, 39.45], [-6.07, -1.32, 39.45], [-1.37, 2.91, 38.22], [-7.24, 0.48, 38.22], [-4.01, 5.96, 38.22], [-5.46, -2.01, 38.22], [-0.94, -0.6, 38.22], [-4.42, 2.6, 38.22], [-8.5, 3.02, 38.22], [-5.58, 3.6, 38.22], [-5.75, -3.52, 38.22], [-4.94, 1.14, 38.22], [-3.94, -1.74, 38.22], [-1.94, 0.58, 38.22], [-1.81, 5.2, 38.22], [-3.04, 7.88, 36.99], [-6.07, -1.32, 36.99], [-3.51, 2.79, 36.99], [-7.21, 4.16, 36.54], [-3.61, -0.0, 36.51], [-0.57, 2.51, 36.07], [-4.75, 5.47, 36.07], [-7.3, 1.37, 36.07], [-2.24, 7.49, 34.84], [-3.57, 3.67, 34.84], [-6.81, -1.81, 34.84], [-5.36, 6.16, 34.84], [-0.87, 1.63, 34.84], [-6.4, 1.55, 34.84], [-2.32, 1.13, 34.83], [-5.24, 0.54, 34.84], [-3.27, -1.69, 34.84], [-5.87, 3.01, 34.84], [-5.08, -3.47, 34.84], [-7.07, -5.79, 34.84], [-1.81, 5.2, 34.84], [-7.3, 1.37, 33.6], [-0.57, 2.51, 33.6], [-4.75, 5.47, 33.6], [-3.61, -0.0, 33.16], [-7.21, 4.16, 33.13], [-3.51, 2.79, 32.69], [-3.04, 7.88, 32.69], [-6.07, -1.32, 32.69], [-1.38, 2.91, 31.5], [-7.24, 0.46, 31.51], [-4.0, 5.98, 31.51], [-5.46, -2.0, 31.44], [-0.95, -0.61, 31.45], [-4.41, 2.6, 31.45], [-8.51, 3.03, 31.46], [-5.58, 3.6, 31.45], [-5.74, -3.51, 31.45], [-4.92, 1.14, 31.38], [-3.94, -1.71, 31.37], [-1.96, 0.56, 31.37], [-1.81, 5.19, 31.43], [-3.01, 7.83, 30.24], [-6.13, -1.31, 30.23], [-3.48, 2.83, 30.23], [-7.21, 4.15, 29.91], [-3.61, 0.0, 29.55], [-0.69, 2.72, 29.26], [-4.51, 5.47, 29.26], [-7.42, 1.2, 29.27], [-2.28, 7.48, 28.15], [-3.53, 3.65, 28.15], [-6.8, -1.77, 28.14], [-5.27, 6.16, 28.11], [-0.9, 1.72, 28.1], [-6.44, 1.49, 28.11], [-2.39, 1.42, 27.93], [-5.45, 0.34, 27.94], [-2.98, -1.76, 27.94], [-5.78, 2.87, 28.32], [-5.0, -3.33, 28.33], [-7.23, -5.78, 28.34], [-1.8, 5.2, 27.47], [-7.36, 1.68, 26.86], [-7.48, -3.82, 26.86], [-4.97, 5.27, 26.86], [-7.2, 4.16, 26.75]], "relaxed_positions_A": [[-3.6, -2.08, 7.41], [-5.4, -1.04, 7.99], [-5.39, -3.11, 9.76], [-3.6, -2.08, 11.55], [-5.4, -1.04, 12.1], [-3.6, -2.08, 13.76], [-5.4, -1.04, 14.32], [-5.4, -3.12, 16.1], [-3.6, -2.08, 17.88], [-5.4, -1.04, 18.44], [-3.62, -2.09, 20.1], [-5.41, -1.04, 20.65], [-5.4, -3.15, 22.53], [-3.59, -2.06, 24.1], [-5.35, -1.0, 24.72], [-5.4, 1.04, 7.41], [-7.21, 2.08, 7.99], [-7.2, 0.01, 9.76], [-5.4, 1.04, 11.55], [-7.21, 2.08, 12.1], [-5.4, 1.04, 13.76], [-7.21, 2.08, 14.32], [-7.21, 0.0, 16.1], [-5.4, 1.04, 17.88], [-7.21, 2.08, 18.44], [-5.41, 1.06, 20.1], [-7.21, 2.09, 20.67], [-7.2, -0.01, 22.38], [-5.39, 1.02, 24.1], [-7.22, 1.8, 24.87], [-1.8, 1.04, 7.41], [-3.6, 2.08, 7.99], [-3.59, 0.01, 9.76], [-1.8, 1.04, 11.55], [-3.6, 2.08, 12.1], [-1.8, 1.04, 13.76], [-3.6, 2.08, 14.32], [-3.6, 0.0, 16.1], [-1.8, 1.04, 17.88], [-3.6, 2.08, 18.44], [-1.78, 1.03, 20.1], [-3.6, 2.08, 20.65], [-3.6, -0.0, 22.35], [-1.82, 1.04, 24.1], [-3.6, 2.01, 24.72], [-3.6, 4.16, 7.41], [-5.4, 5.2, 7.99], [-5.39, 3.13, 9.76], [-3.6, 4.16, 11.55], [-5.4, 5.2, 12.1], [-3.6, 4.16, 13.76], [-5.4, 5.2, 14.32], [-5.4, 3.12, 16.1], [-3.6, 4.16, 17.88], [-5.4, 5.2, 18.44], [-3.62, 4.15, 20.09], [-5.41, 5.2, 20.67], [-5.43, 3.13, 22.53], [-3.55, 4.11, 24.2], [-5.16, 5.33, 24.87], [-7.21, 4.16, 7.41], [-7.21, -4.16, 7.99], [-9.0, 3.13, 9.76], [-7.2, 4.16, 11.55], [-7.21, -4.16, 12.1], [-7.21, 4.16, 13.76], [-7.21, -4.16, 14.32], [0.0, 0.0, 16.1], [-7.21, 4.16, 17.88], [-7.21, -4.16, 18.44], [-7.21, 4.16, 20.11], [-7.2, -4.16, 20.67], [-8.98, 3.14, 22.53], [-7.21, 4.16, 24.48], [-7.44, -4.01, 24.87], [-7.21, -2.08, 7.41], [-1.8, 5.2, 7.99], [-1.79, 3.13, 9.76], [-7.2, -2.08, 11.55], [-1.8, 5.2, 12.1], [-7.21, -2.08, 13.76], [-1.8, 5.2, 14.32], [-1.8, 3.12, 16.1], [-7.21, -2.08, 17.88], [-1.8, 5.2, 18.44], [-7.19, -2.09, 20.09], [-1.8, 5.2, 20.64], [-1.81, 3.12, 22.38], [-7.19, -2.01, 24.2], [-1.8, 5.2, 24.77], [-1.8, 7.28, 7.41], [-1.8, -1.04, 7.99], [-3.59, 6.25, 9.76], [-1.8, 7.28, 11.55], [-1.8, -1.04, 12.1], [-1.8, 7.28, 13.76], [-1.8, -1.04, 14.32], [-3.6, 6.24, 16.1], [-1.8, 7.28, 17.88], [-1.8, -1.04, 18.44], [-1.8, 7.3, 20.09], [-1.8, -1.05, 20.65], [-3.59, 6.25, 22.38], [-1.87, 7.26, 24.2], [-1.86, -1.01, 24.72], [-3.61, 0.0, 46.38], [-3.38, 2.5, 46.25], [-3.37, 7.91, 46.26], [-5.88, -1.05, 46.26], [-1.33, 2.92, 44.93], [-7.27, 0.52, 44.94], [-4.03, 5.93, 44.93], [-5.54, -1.92, 45.02], [-0.98, -0.71, 45.03], [-4.31, 2.64, 45.02], [-8.49, 2.71, 45.12], [-5.32, 3.78, 45.11], [-6.02, -3.38, 45.12], [-4.98, 1.23, 44.86], [-3.99, -1.81, 44.86], [-1.85, 0.57, 44.87], [-1.81, 5.2, 45.12], [-3.04, 7.75, 43.79], [-6.2, -1.25, 43.79], [-3.39, 2.85, 43.78], [-7.21, 4.16, 43.61], [-3.6, -0.0, 43.21], [-0.59, 2.54, 42.85], [-4.71, 5.48, 42.84], [-7.31, 1.34, 42.85], [-2.23, 7.49, 41.63], [-3.58, 3.69, 41.62], [-6.81, -1.82, 41.63], [-5.37, 6.16, 41.63], [-0.85, 1.63, 41.63], [-6.4, 1.57, 41.63], [-2.29, 1.1, 41.61], [-5.21, 0.59, 41.61], [-3.32, -1.69, 41.61], [-5.89, 3.03, 41.68], [-5.09, -3.5, 41.68], [-7.04, -5.78, 41.68], [-1.8, 5.2, 41.61], [-7.3, 1.37, 40.4], [-0.57, 2.51, 40.4], [-4.75, 5.47, 40.4], [-3.61, -0.0, 39.95], [-7.21, 4.16, 39.93], [-3.51, 2.79, 39.48], [-3.04, 7.88, 39.48], [-6.07, -1.32, 39.48], [-1.36, 2.91, 38.25], [-7.24, 0.49, 38.25], [-4.01, 5.97, 38.25], [-5.46, -2.01, 38.25], [-0.94, -0.6, 38.25], [-4.42, 2.61, 38.25], [-8.5, 3.02, 38.25], [-5.58, 3.61, 38.25], [-5.75, -3.52, 38.25], [-4.94, 1.15, 38.25], [-3.93, -1.73, 38.25], [-1.94, 0.58, 38.25], [-1.8, 5.2, 38.25], [-3.04, 7.88, 37.02], [-6.07, -1.32, 37.02], [-3.51, 2.79, 37.02], [-7.21, 4.16, 36.57], [-3.6, -0.0, 36.55], [-0.57, 2.51, 36.1], [-4.74, 5.47, 36.1], [-7.3, 1.37, 36.1], [-2.24, 7.49, 34.87], [-3.57, 3.67, 34.87], [-6.81, -1.81, 34.87], [-5.36, 6.17, 34.87], [-0.87, 1.64, 34.87], [-6.39, 1.55, 34.87], [-2.32, 1.13, 34.87], [-5.23, 0.55, 34.87], [-3.27, -1.69, 34.87], [-5.87, 3.01, 34.87], [-5.08, -3.47, 34.87], [-7.07, -5.78, 34.87], [-1.8, 5.2, 34.87], [-7.3, 1.37, 33.64], [-0.57, 2.51, 33.64], [-4.75, 5.47, 33.64], [-3.61, -0.0, 33.19], [-7.21, 4.16, 33.17], [-3.51, 2.79, 32.72], [-3.04, 7.88, 32.72], [-6.07, -1.32, 32.72], [-1.39, 2.91, 31.5], [-7.23, 0.46, 31.5], [-4.0, 5.98, 31.5], [-5.46, -2.0, 31.48], [-0.95, -0.6, 31.48], [-4.41, 2.6, 31.48], [-8.51, 3.05, 31.5], [-5.6, 3.58, 31.5], [-5.71, -3.52, 31.5], [-4.91, 1.14, 31.42], [-3.94, -1.7, 31.42], [-1.96, 0.56, 31.42], [-1.8, 5.2, 31.51], [-2.99, 7.83, 30.27], [-6.14, -1.32, 30.27], [-3.49, 2.85, 30.27], [-7.21, 4.16, 29.9], [-3.6, 0.0, 29.55], [-0.6, 2.66, 29.33], [-4.6, 5.43, 29.33], [-7.41, 1.27, 29.33], [-2.27, 7.48, 28.15], [-3.55, 3.66, 28.15], [-6.8, -1.78, 28.15], [-5.28, 6.15, 28.14], [-0.89, 1.72, 28.14], [-6.45, 1.5, 28.14], [-2.38, 1.44, 28.02], [-5.46, 0.34, 28.02], [-2.97, -1.78, 28.02], [-5.78, 2.88, 28.32], [-5.01, -3.33, 28.32], [-7.23, -5.8, 28.32], [-1.8, 5.2, 27.84], [-7.37, 1.64, 26.9], [-7.5, -3.8, 26.9], [-4.94, 5.28, 26.9], [-7.21, 4.16, 26.73]], "largest_force_eV_per_A": 0.04}, "notes_on_the_results": {"warnings": ["Ca₅P₃O₁₂F's bare levels, and so the dipole, are those of its partly filled plane, and may be far from a real surface's. So may the line-up, where the crystals hardly bond."]}, "run_times": ["structure search with the learned potential PET-MAD and D3 (231 atoms): 647 s on 16 vCPUs (AMD EPYC).", "r²SCAN+rVV10 potentials and edges of a bulk crystal in our DFT code, 2 runs (5 to 42 atoms): 6 to 20 s each on 16 vCPUs (AMD EPYC).", "HSE06 band edges of a bulk crystal in our DFT code (5 atoms): 9 s on 16 vCPUs (Intel Xeon).", "HSE06 band edges of a bulk crystal in our DFT code (42 atoms): 17 s on 60 vCPUs (AMD EPYC).", "r²SCAN+rVV10 relaxation of a slab in our DFT code, 3 runs (105 to 231 atoms): 159 to 1,068 s each on 16 vCPUs (AMD EPYC, Intel Xeon).", "r²SCAN+rVV10 single point of a slab in our DFT code (231 atoms): 252 s on 60 vCPUs (AMD EPYC).", "r²SCAN+rVV10 single point of a slab in our DFT code, 2 runs (105 to 126 atoms): 53 to 291 s each on 16 vCPUs (AMD EPYC, Intel Xeon)."]}